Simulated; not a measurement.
{"property": "segregation of a dopant, solute or vacancy to a planar fault", "host": "ZnTe", "host_structure": "zinc-blende", "fault": "intrinsic stacking fault on (1 1 1)", "guest": "Mn on a site of Zn, neutral", "series": ["Guests on sites of Zn at the intrinsic stacking fault on (1 1 1) in zinc-blende ZnTe"], "definition": "A segregation energy is that of the cell with the guest at a site, less that with it at the reference, 13.7 Å from the fault's middle. A negative one means that the fault binds the guest. The record is for this charge alone, which needn't be the stable one.", "method": "r²SCAN, with plane waves and PAW, in a fixed periodic cell of 192 sites, in which the faults lie 28 Å apart and the guest 15.0 Å from its images. The learned potential PET-MAD, which knows no charge, relaxed 20 starts, with the guest or its neighbours pushed off each site. r²SCAN relaxed every atom, from each ideal site, shaken and without symmetry. The plane waves faded out smoothly about a cutoff of 480 eV, with Gaussian smearing of 0.01 eV, and energies are taken to zero width. The k-mesh was 2×2×1, shifted off Γ. The DFT code's search for lower electronic states ran on each final structure, and included magnetic ones. HSE06 and PBEsol repeated the main sites as single points on r²SCAN's structures, at 360 and 360 eV. The structures were scaled by 0.992 for PBEsol, which brings the pure host to that functional's own volume. There is no spin–orbit coupling, and no vibration or temperature. Neighbours are listed out to 3.23 Å, or to 1.22 times the nearest one's distance if that is more.", "known_errors": "No segregation energy has been checked against a measurement. Wider or longer cells moved ten guests' energies by 0.003 eV (3%) on average, and at most by 0.019. A search with about three times the starts, and harder shakes, changed one of 32 cases drawn at random by over 0.01 eV: an interstitial H, by 0.08. None of those guests had a lone pair.", "segregation_energy_on_the_site_nearest_the_fault's_middle_eV": {"r2SCAN": -0.019, "HSE06": -0.02, "PBEsol": -0.017}, "agreement": "The methods agree on the sign. They span 0.003, or 16% of their mean size.", "sites": [{"height_ang": 0.45, "segregation_energy_eV": {"r2SCAN": -0.019, "HSE06": -0.02, "PBEsol": -0.017}, "r2SCAN": {"without_the_guest": {"stacking": "hexagonal", "neighbours_ang": "4 Te at 2.652", "bader_charge_e": 0.61}, "neighbours_ang": "4 Te at 2.717", "move_off_the_site_ang": 0.0, "bader_charge_e": 0.97, "moment_muB": 4.52, "gap_on_a_mesh_that_misses_the_band_edges_eV": 2.19}}, {"height_ang": -3.1, "segregation_energy_eV": {"r2SCAN": -0.013, "HSE06": -0.012, "PBEsol": -0.012}, "r2SCAN": {"without_the_guest": {"stacking": "hexagonal", "neighbours_ang": "3 Te at 2.649, 1 Te at 2.656", "bader_charge_e": 0.61}, "neighbours_ang": "4 Te at 2.713", "move_off_the_site_ang": 0.0, "bader_charge_e": 0.97, "moment_muB": 4.52, "gap_on_a_mesh_that_misses_the_band_edges_eV": 2.23}}, {"height_ang": 3.99, "segregation_energy_eV": {"r2SCAN": -0.007}, "r2SCAN": {"without_the_guest": {"stacking": "cubic", "neighbours_ang": "4 Te at 2.648", "bader_charge_e": 0.61}, "neighbours_ang": "4 Te at 2.713", "move_off_the_site_ang": 0.01, "bader_charge_e": 0.97, "moment_muB": 4.52, "gap_on_a_mesh_that_misses_the_band_edges_eV": 2.18}}, {"height_ang": 11.05, "segregation_energy_eV": {"r2SCAN": 0.0}, "r2SCAN": {"without_the_guest": {"stacking": "cubic", "neighbours_ang": "4 Te at 2.648", "bader_charge_e": 0.61}, "neighbours_ang": "4 Te at 2.711", "move_off_the_site_ang": 0.0, "bader_charge_e": 0.97, "moment_muB": 4.51, "gap_on_a_mesh_that_misses_the_band_edges_eV": 2.22}}, {"height_ang": -13.7, "role": "the reference", "stands_at_eV": 0.0, "r2SCAN": {"without_the_guest": {"stacking": "cubic", "neighbours_ang": "4 Te at 2.648", "bader_charge_e": 0.61}, "neighbours_ang": "4 Te at 2.711", "move_off_the_site_ang": 0.0, "bader_charge_e": 0.97, "moment_muB": 4.51, "gap_on_a_mesh_that_misses_the_band_edges_eV": 2.23}}], "change_in_the_fault's_energy_for_each_percent_of_those_sites_mJ_per_m2": {"about": "It's an estimate for dilute guests spread at random, with no segregation. One part sums the energies on the 3 atomic planes of Zn nearest the fault, and is uncertain by about 0.1, from the reference alone. The other is from the clean fault's energies in the DFT code under biaxial strains of ±2%, as each per cent changes the lattice by +0.035%, taken as alike along all axes.", "r2SCAN": -0.3, "its_parts": {"from_the_sites": -0.4, "from_the_lattice": 0.1}}, "relaxation_volume_at_the_reference_from_the_cell's_pressure_r2SCAN_ang3": 6.1, "clean_fault_r2SCAN": {"energy_mJ_per_m2": 22.3, "expansion_along_the_normal_ang": 0.034, "volume_for_each_site_ang3": 28.61}, "perfect_crystal_r2SCAN": {"space_group": "F-43m (216)", "unstrained_cell_to_which_the_indices_refer": {"a_ang": 6.114, "b_ang": 6.114, "c_ang": 6.114, "alpha": 90.0, "beta": 90.0, "gamma": 90.0}, "bulk_modulus_at_fixed_shape_and_sites_GPa": 50, "unstrained_gap_eV": 1.8}, "structures_r2SCAN": {"about": "The atoms are those nearest the guest, in Å from it, with z along the fault's normal.", "cell_ang": [[12.97, -7.488, 0.0], [0.0, 14.977, 0.0], [0.0, 0.0, 28.275]], "at_a_height_of_0.45_ang": ["Mn 0.000 0.000 0.000", "Te -2.216 -1.279 -0.911", "Te 0.000 2.559 -0.910", "Te 2.216 -1.279 -0.910", "Te 0.000 0.001 2.719", "Zn 2.170 3.765 0.004", "Zn 4.346 -0.003 0.005", "Zn -2.176 -3.762 0.004", "Zn 2.175 -3.762 0.004", "Zn -4.346 -0.003 0.004", "Zn -2.171 3.765 0.004", "Zn -2.171 -1.253 3.566", "Zn 2.175 -1.255 -3.563", "Zn -2.175 -1.255 -3.563", "Zn 0.000 2.511 -3.562", "Zn 0.000 2.508 3.566", "Zn 2.172 -1.253 3.566", "Te 0.000 0.000 -4.424"], "at_the_reference": ["Mn 0.000 0.000 0.000", "Te 0.000 0.000 2.711", "Te 2.212 1.278 -0.906", "Te 0.000 -2.555 -0.906", "Te -2.212 1.277 -0.907", "Zn 4.344 0.002 -0.001", "Zn 2.170 -3.764 -0.001", "Zn -4.344 0.002 -0.002", "Zn -2.174 3.761 -0.001", "Zn 2.174 3.762 -0.002", "Zn -2.171 -3.763 -0.002", "Zn -2.173 -1.254 3.550", "Zn 2.172 -1.254 3.550", "Zn 0.000 2.508 3.550", "Zn 2.174 1.255 -3.551", "Zn 0.000 -2.510 -3.550", "Zn -2.175 1.256 -3.552"]}, "run_times": ["r²SCAN relaxation of the perfect crystal, in the DFT code (2 atoms): 9 s on 8 vCPUs (AMD EPYC).", "r²SCAN relaxation of a fault, with single points of it and of the perfect crystal, in the DFT code (16 atoms): 59 s on 16 vCPUs (AMD EPYC).", "a search of a guest's sites and forms on the learned potential PET-MAD (192 atoms): 105 s on 16 vCPUs (AMD EPYC).", "r²SCAN runs of the wide cell without a guest, in the DFT code, 2 runs (192 atoms): 110 to 347 s each on 16 vCPUs (Intel Xeon).", "r²SCAN relaxation and single point of a guest at one site, in the DFT code, 5 runs (192 atoms): 1,506 to 2,913 s each on 16 vCPUs (Intel Xeon).", "HSE06 single points on r²SCAN's structures, in the DFT code (192 atoms): 192 s on one H100.", "PBEsol search for the perfect crystal's volume, in the DFT code (2 atoms): 5 s on 8 vCPUs (AMD EPYC).", "PBEsol single points on r²SCAN's structures, in the DFT code, 3 runs (192 atoms): 321 to 456 s each on 16 vCPUs (AMD EPYC 9755, Intel Xeon 6975P-C)."]}